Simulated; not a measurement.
{"series": "Adsorption of C4F6 on bixbyite Y₂O₃(111)", "what_changes": "how the surface is ended", "about": "These values are gathered from the members' own records, and the series may have further members that aren't given here. A pair of members is compared in the methods that have both. The methods disagree on it if two put it in opposite orders, each by more than any stated margin, and it's otherwise too close to tell if one is within that margin. Signs are counted likewise. A percentage is null where the mean size is within the margin. Agreement between methods doesn't show that they're right.", "quantities": [{"quantity": "adsorption energy, in eV", "methods_and_checks": ["Plane-wave PAW DFT, with one adsorbate in a periodic slab's cell. A learned potential proposed the poses, r²SCAN+rVV10 relaxed the best, and the other functionals took its lowest structure, which they relaxed again on metals and left as it was elsewhere, so another form may be lower in them. Each value is for the lowest structure found in which the adsorbate stays whole, counted from the clean slab and the free adsorbate, and is negative for binding. A member that reacted in every start, or in effect in its lowest structure, is missing. Reactions weren't searched for and no barrier was calculated, so a member with no remark on a lower product may be only metastable too. Members can also differ in their cell, as each one's coverage shows, and unlike surfaces in their slab's thickness and in how fully they're ended."], "members": [{"member": "bare bixbyite Y₂O₃(111)", "note": "0.5 per nm²; C bonded to the surface's O at 1.32 Å; the search also met a lower product of a reaction, at -6.63 eV in r²SCAN+rVV10; its class is unchecked against measurements", "r²SCAN+rVV10": -2.97, "rev-vdW-DF2": -2.51, "RPBE-D3": -2.05, "HSE06-D3": -2.86, "ωB97M-V": -3.15}, {"member": "fluorinated bixbyite Y₂O₃(111), with 3.1 bridging F per nm²", "note": "0.5 per nm²; C bonded to the surface's O at 1.31 Å; the search also met a lower product of a reaction, at -3.78 eV in r²SCAN+rVV10; its class is unchecked against measurements", "r²SCAN+rVV10": -2.28, "rev-vdW-DF2": -1.85, "RPBE-D3": -1.4, "HSE06-D3": -2.11, "ωB97M-V": -2.35}, {"member": "hydroxylated bixbyite Y₂O₃(111), with 3.1 bridging OH per nm²", "note": "0.5 per nm²; C bonded to the surface's O at 1.33 Å, hydrogen-bonded; the search also met a lower product of a reaction, at -4.07 eV in r²SCAN+rVV10; its class is unchecked against measurements", "r²SCAN+rVV10": -2.2, "rev-vdW-DF2": -1.82, "RPBE-D3": -1.42, "HSE06-D3": -2.07, "ωB97M-V": -2.24}], "agreement": {"margin": 0.05, "all methods": {"on_each_member's_sign": {"agree": 3, "disagree": 0}, "on_each_pair's_order": {"agree": 2, "disagree": 0, "too_close_to_tell": 1}}, "rev-vdW-DF2 against r²SCAN+rVV10": {"on_each_member's_sign": {"agree": 3, "disagree": 0}, "on_each_pair's_order": {"agree": 2, "disagree": 0, "too_close_to_tell": 1}, "mean_difference": 0.423, "mean_absolute_difference_as_percent_of_the_mean_size": 17.0, "mean_absolute_difference_in_changes_between_members_as_percent_of_their_mean_size": 10.4}, "RPBE-D3 against r²SCAN+rVV10": {"on_each_member's_sign": {"agree": 3, "disagree": 0}, "on_each_pair's_order": {"agree": 2, "disagree": 0, "too_close_to_tell": 1}, "mean_difference": 0.86, "mean_absolute_difference_as_percent_of_the_mean_size": 34.6, "mean_absolute_difference_in_changes_between_members_as_percent_of_their_mean_size": 18.2}, "HSE06-D3 against r²SCAN+rVV10": {"on_each_member's_sign": {"agree": 3, "disagree": 0}, "on_each_pair's_order": {"agree": 2, "disagree": 0, "too_close_to_tell": 1}, "mean_difference": 0.137, "mean_absolute_difference_as_percent_of_the_mean_size": 5.5, "mean_absolute_difference_in_changes_between_members_as_percent_of_their_mean_size": 7.8}, "ωB97M-V against r²SCAN+rVV10": {"on_each_member's_sign": {"agree": 3, "disagree": 0}, "on_each_pair's_order": {"agree": 3, "disagree": 0}, "mean_difference": -0.0967, "mean_absolute_difference_as_percent_of_the_mean_size": 3.9, "mean_absolute_difference_in_changes_between_members_as_percent_of_their_mean_size": 18.2}}}]}